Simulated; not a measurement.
{"film": "amorphous In–Ga oxide (In:Ga = 1:1)", "defect": "an oxygen vacancy", "series": "Oxygen vacancies in amorphous In–Ga oxide (In:Ga = 1:1), from site to site", "method": "Plane-wave PAW DFT in our DFT code, at the one k-point (¼, ¼, ¼) and at the film's own fixed lattice. r²SCAN found the structures, with the middle of a smooth cutoff at 330 eV in the searches and then at 540 eV. HSE06, DD-PBE0 and HISS are single points at those structures, at 510 eV. DD-PBE0 has 1/ε∞ = 0.275 of exact exchange, by the film's calculated ε∞, and HISS is a double range-separated hybrid. An even number of electrons was relaxed without spin, and then tested for a lower magnetic state in r²SCAN, but in the hybrids only at saddles with a narrow gap. \"HSE06, relaxed\" is no single point, but has each structure converged again in HSE06. At each charge DFT relaxed starting structures about the site, and for a full shell that stayed there a learned potential proposed more. The lowest form at the site was taken, which needn't be the lowest in the cell. Where hops were searched, it then settled, step by step, into any lower minimum that it reaches with its electrons kept, either over less than 0.2 eV or, if that minimum is no hop away, by a way no higher than its lowest hop. Values are for the settled form unless they say otherwise. A vacancy lies at that O site of the perfect film which is left over when all O are matched to those by the least movement, so it can move while trapped electrons stay on some of the same metals. An ionised one often settles at another site, and its main level then includes that move. Annealing, which wasn't done, would let an ionised one find lower sites and the glass close up further about it, and so raise its levels. A hop moves an O or H by over 1.5 Å to another site, or changes what an H is bonded to. It keeps any trapped electrons at every minimum and saddle on its way, and in r²SCAN has a barrier back of at least 0.15 eV. Its barrier is r²SCAN's highest saddle over the start, with no zero-point energy or correction for images. Where it has several, those within 0.1 eV of that one were tested too, and some lower ones, as where its prefactor is large. Its rate adds the waiting time over any of them that lengthens the wait by a quarter or more in some method. An untested one may still be the slowest. A rate is along that one way, and counts no time in any minimum but the start. A hop's end may fall further. A single hop may be undone, so these aren't the activation energies of diffusion. Climbing-image nudged elastic bands (NEBs) ran towards the likeliest neighbouring minima. A saddle was sought at each hump, and any that converged was relaxed down both sides, until saddles, or NEBs with no hump, joined the two ends, or a few rounds had run. The lowest hops found are given, with each sort of end in turn. Rates are from harmonic transition-state theory with quantum modes and no thermal expansion, times Skodje and Truhlar's tunnelling factor for a parabolic barrier. A prefactor is one saddle's rate divided by exp(−barrier/kT), so it includes the zero-point energy, which the barrier leaves out. Every method's rate has r²SCAN's prefactor, in which any other mode within 15 cm⁻¹ of zero counts as 15. The modes are the whole cell's, at the lower cutoff. Structures and charges are r²SCAN's. In, Ga and Zn count as bonded to O within 2.65, 2.35 and 2.5 Å, and to H within 2.45, 2.2 and 2.25. A bond to O is broken or made if it passes that by 0.15 Å on both sides. Coordinates are in Å from the O, the vacant site, the H or the middle of two H.", "film's_making": "The film is modelled by 8 cubic, periodic and stoichiometric cells of 180 atoms, with no surface and no hydrogen of their own. A learned potential cooled each from a melt, at 10 K/ps from 1,900 to 700 K, at no pressure. r²SCAN relaxed the cells to zero pressure, though a cube keeps a shear stress of about 1 GPa, and aged them: it put a vacancy (neutral, and +2) or a proton at each O, or a hydride beside each metal atom, relaxed, undid that and relaxed again, and kept any form that was over 0.04 eV lower with no O–O or metal–metal bond. A wider search can still find lower ones. A sputtered or ALD film isn't made so, and its structure may differ.", "known_errors": "At 34 sites r²SCAN's search was repeated with twice the effort and another seed. Of their 50 lowest barriers, 37 stayed within 0.05 eV. The rest moved by a median of 24%, and three several-fold, mostly as the defect began in another form. At the full cutoff and with opposite finite differences, 12 hops' r²SCAN prefactors moved by 0.08 of a decade (root mean square; 20%), but the harmonic approximation itself wasn't tested. Converged again in cells eight times as large, in r²SCAN at the lower cutoff, 61 barriers moved by 0.10 eV (root mean square; 12% of their mean), and most where the defect rearranges the film widely. Nine more had saddles whose filled level lay over r²SCAN's conduction edge or within 0.3 eV of it, and at least four of those ionised. Even with their electrons kept at the defect, the nine fell by 25% on average (17% in HSE06 at those structures), and two by over 75%. At the same structures, 31 r²SCAN barriers differed in VASP by 0.05 eV (root mean square; 6%). Against the RPA at the same structures, 36 barriers of defects with H were on average 12% lower in r²SCAN, and 7 to 8% in HSE06 and DD-PBE0, while HISS's scattered by 12%. For 24 of bare vacancies, the root mean square difference was 5% in HSE06 and DD-PBE0, 10% in r²SCAN and 14% in HISS. ", "lab_check": "We found no measured barrier or rate that is known to be this defect's, so these values are unchecked. Models of films' anneals and transistors' drift that were built on like calculations have missed their tests against measurements.", "cell": {"atoms": "In36 Ga36 O108", "side_Å": 13.21, "film's_density_g/cm³": 6.02}, "site": "cell 2, site 102 (In3Ga), an O that was chosen at random, apart from its cell's others, but its defect then led to a lower form of the cell, in which it needn't be a typical one", "charges": [{"charge": "+2", "start": {"vacant_O_site_in_the_perfect_film": {"its_metals_(and_how_many_O_each_has)": "Ga at 1.88 Å (5 O), In at 2.14 Å (6 O), In at 2.35 Å (6 O), In at 2.50 Å (6 O)", "Bader_charge_e": -1.31, "electron's_potential_energy_over_the_mean_at_O_eV": 0.45}}, "search": "12 relaxations at neighbouring places, 16 NEBs and 15 saddles", "hops": [{"hop": "the vacancy moves", "saddles_on_the_way": 2, "at_the_highest": "a rearrangement on the way", "film's_change": {"furthest_move": "O by 1.83 Å", "move_over_0.5_Å": "4 O and 1 In", "bonds_broken": "3 In–O and 1 Ga–O", "bonds_made": "2 In–O and 2 Ga–O"}, "saddle": {"its_unstable_mode_moves_most": "O", "moving_O's_metals": "In at 2.06 Å (5 O), In at 2.15 Å (6 O), In at 2.42 Å (5 O)", "atoms_within_3.5_Å_of_the_moving_O_xyz": "O 0.00 0.00 0.00; In 0.56 1.28 -1.51; In -1.86 -1.02 0.35; In 2.06 -1.27 -0.13; O 2.53 0.52 -1.05; O -0.99 -1.36 2.30; In -1.05 2.06 1.68; O -1.44 1.27 -2.29; O 1.59 -1.91 1.76; O -1.09 -3.00 -0.16; Ga 0.81 -0.76 3.09; O 0.11 1.05 3.14; O -2.99 -0.73 -1.41; O 0.77 3.01 1.39", "imaginary_wavenumber_cm⁻¹": 104}, "end": {"metals_about_the_emptied_site": "In3"}, "end_over_the_start_eV": {"r²SCAN": 0.01, "HSE06": 0.11, "DD-PBE0": 0.14, "HISS": 0.32, "HSE06, relaxed": 0.13}, "barrier_eV": {"r²SCAN": 0.36, "HSE06": 0.43, "DD-PBE0": 0.45, "HISS": 0.51, "HSE06, relaxed": 0.42}, "barrier's_range_across_methods": {"eV": 0.15, "percent_of_their_mean": 34}, "zero-point_change_eV": -0.02, "rates": {"100 °C": {"prefactor_THz": 7.1, "log10_of_the_rate_per_second": {"r²SCAN": 7.9, "HSE06": 7.0, "DD-PBE0": 6.8, "HISS": 5.9, "HSE06, relaxed": 7.1}, "range_in_decades": 2.0}, "250 °C": {"prefactor_THz": 6.5, "log10_of_the_rate_per_second": {"r²SCAN": 9.3, "HSE06": 8.6, "DD-PBE0": 8.5, "HISS": 7.9, "HSE06, relaxed": 8.7}, "range_in_decades": 1.4}, "400 °C": {"prefactor_THz": 6.3, "log10_of_the_rate_per_second": {"r²SCAN": 10.1, "HSE06": 9.6, "DD-PBE0": 9.5, "HISS": 8.9, "HSE06, relaxed": 9.6}, "range_in_decades": 1.1}}}, {"hop": "the vacancy moves", "saddles_on_the_way": 1, "film's_change": {"furthest_move": "O by 2.17 Å", "move_over_0.5_Å": "1 O", "bonds_broken": "2 In–O", "bonds_made": "2 In–O"}, "saddle": {"its_unstable_mode_moves_most": "O", "moving_O's_metals": "Ga at 1.79 Å (5 O), In at 2.02 Å (5 O), In at 2.42 Å (6 O)", "atoms_within_3.5_Å_of_the_moving_O_xyz": "O 0.00 0.00 0.00; Ga -0.71 -0.97 -1.33; In 1.69 0.96 0.55; In -0.70 -1.10 2.04; O -2.13 -1.09 0.47; O 0.90 0.28 2.39; In -2.50 0.99 -0.05; O 0.05 -0.06 -2.88; O -2.20 0.00 -1.90; O 2.16 1.48 -1.46; O -1.24 2.54 1.07; O -0.50 -2.74 -1.42; Ga 1.99 0.17 -2.83", "imaginary_wavenumber_cm⁻¹": 112}, "end": {"metals_about_the_emptied_site": "In3Ga"}, "end_over_the_start_eV": {"r²SCAN": -0.17, "HSE06": -0.18, "DD-PBE0": -0.18, "HISS": -0.22, "HSE06, relaxed": -0.17}, "barrier_eV": {"r²SCAN": 0.42, "HSE06": 0.4, "DD-PBE0": 0.39, "HISS": 0.37, "HSE06, relaxed": 0.4}, "barrier's_range_across_methods": {"eV": 0.05, "percent_of_their_mean": 14}, "zero-point_change_eV": 0.01, "rates": {"100 °C": {"prefactor_THz": 3.4, "log10_of_the_rate_per_second": {"r²SCAN": 6.9, "HSE06": 7.2, "DD-PBE0": 7.2, "HISS": 7.6, "HSE06, relaxed": 7.1}, "range_in_decades": 0.7}, "250 °C": {"prefactor_THz": 3.8, "log10_of_the_rate_per_second": {"r²SCAN": 8.5, "HSE06": 8.8, "DD-PBE0": 8.8, "HISS": 9.1, "HSE06, relaxed": 8.7}, "range_in_decades": 0.5}, "400 °C": {"prefactor_THz": 4.1, "log10_of_the_rate_per_second": {"r²SCAN": 9.5, "HSE06": 9.6, "DD-PBE0": 9.7, "HISS": 9.9, "HSE06, relaxed": 9.6}, "range_in_decades": 0.4}}}, {"hop": "the vacancy moves", "saddles_on_the_way": 2, "film's_change": {"furthest_move": "O by 2.09 Å", "move_over_0.5_Å": "6 O, 1 In and 2 Ga", "bonds_broken": "4 In–O and 6 Ga–O", "bonds_made": "4 In–O and 3 Ga–O"}, "saddle": {"its_unstable_mode_moves_most": "O", "moving_O's_metals": "Ga at 1.89 Å (4 O), In at 2.47 Å (6 O), In at 2.48 Å (6 O)", "atoms_within_3.5_Å_of_the_moving_O_xyz": "O 0.00 0.00 0.00; Ga 0.03 1.28 -1.40; In -0.24 1.94 1.51; In -0.73 -2.26 0.71; Ga -2.50 0.35 -0.18; O 1.33 -1.97 1.20; In 2.39 -1.10 -0.56; O 0.52 2.69 -0.29; O -1.78 1.08 -1.89; O -2.44 -1.47 -0.27; O -2.12 2.08 0.53; O 1.60 1.17 -2.32; O 1.70 1.36 2.19", "imaginary_wavenumber_cm⁻¹": 160}, "end": {"metals_about_the_emptied_site": "In2Ga2"}, "end_over_the_start_eV": {"r²SCAN": -0.84, "HSE06": -1.0, "DD-PBE0": -1.05, "HISS": -1.34, "HSE06, relaxed": -1.01}, "barrier_eV": {"r²SCAN": 0.49, "HSE06": 0.47, "DD-PBE0": 0.46, "HISS": 0.43, "HSE06, relaxed": 0.46}, "barrier's_range_across_methods": {"eV": 0.06, "percent_of_their_mean": 12}, "zero-point_change_eV": -0.01, "rates": {"100 °C": {"prefactor_THz": 23.0, "log10_of_the_rate_per_second": {"r²SCAN": 6.8, "HSE06": 7.1, "DD-PBE0": 7.1, "HISS": 7.6, "HSE06, relaxed": 7.2}, "range_in_decades": 0.8}, "250 °C": {"prefactor_THz": 25.0, "log10_of_the_rate_per_second": {"r²SCAN": 8.7, "HSE06": 8.9, "DD-PBE0": 9.0, "HISS": 9.3, "HSE06, relaxed": 9.0}, "range_in_decades": 0.6}, "400 °C": {"prefactor_THz": 26.0, "log10_of_the_rate_per_second": {"r²SCAN": 9.8, "HSE06": 9.9, "DD-PBE0": 10.0, "HISS": 10.2, "HSE06, relaxed": 10.0}, "range_in_decades": 0.4}}}]}, {"charge": "0", "start": {"vacant_O_site_in_the_perfect_film": {"its_metals_(and_how_many_O_each_has)": "Ga at 1.88 Å (5 O), In at 2.14 Å (6 O), In at 2.35 Å (6 O), In at 2.50 Å (6 O)", "Bader_charge_e": -1.31, "electron's_potential_energy_over_the_mean_at_O_eV": 0.45}, "trapped_electrons": {"of_the_highest_filled_level": "Ga with 4 O has 19% (and gains 0.58 e), In with 5 O has 13% (and gains 0.40 e)", "closest_of_those_metals": "Ga–In at 2.76 Å, against 3.18 in the perfect film"}}, "search": "13 relaxations at neighbouring places, 11 NEBs and 13 saddles", "ionising": "It can give electrons to the conduction band. In r²SCAN the lowest such way found has its top 0.00 eV over the start. That is only an upper bound, and has no rate, since the band lies well over its true edge at this k-point. That way is lower than any hop that was found at this charge, so in r²SCAN it would probably ionise first.", "hops": [{"hop": "the vacancy moves", "saddles_on_the_way": 1, "film's_change": {"furthest_move": "O by 3.16 Å", "move_over_0.5_Å": "1 O", "bonds_broken": "2 In–O and 2 Ga–O", "bonds_made": "3 In–O and 1 Ga–O"}, "saddle": {"its_unstable_mode_moves_most": "O", "moving_O's_metals": "In at 2.00 Å (4 O), In at 2.02 Å (5 O)", "atoms_within_3.5_Å_of_the_moving_O_xyz": "O 0.00 0.00 0.00; In 0.91 -0.98 1.49; In -1.20 1.62 0.09; O -0.14 -1.13 -2.46; Ga 2.57 1.08 0.02; O 0.45 -2.74 0.27; O -0.35 2.15 -1.78; O -2.07 0.99 1.88; Ga -0.47 0.73 -3.00; In -1.39 -2.95 -0.52; In 1.94 -1.28 -2.39", "imaginary_wavenumber_cm⁻¹": 235}, "end": {"trapped_electrons": {"of_the_highest_filled_level": "Ga with 3 O has 17% (and gains 0.63 e), In with 3 O has 15% (and gains 0.57 e)", "closest_of_those_metals": "Ga–In at 2.74 Å, against 3.25 in the perfect film"}, "metals_about_the_emptied_site": "In2Ga"}, "end_over_the_start_eV": {"r²SCAN": 0.05, "HSE06": 0.04, "DD-PBE0": -0.02, "HISS": -0.16, "HSE06, relaxed": 0.03}, "barrier_eV": {"r²SCAN": 2.33, "HSE06": 2.49, "DD-PBE0": 2.55, "HISS": 2.68, "HSE06, relaxed": 2.5}, "barrier's_range_across_methods": {"eV": 0.35, "percent_of_their_mean": 14}, "zero-point_change_eV": -0.01, "rates": {"100 °C": {"prefactor_THz": 71.0, "log10_of_the_rate_per_second": {"DD-PBE0": -20.5, "HISS": -22.3}, "range_in_decades": 1.8}, "250 °C": {"prefactor_THz": 74.0, "log10_of_the_rate_per_second": {"DD-PBE0": -10.7, "HISS": -11.9}, "range_in_decades": 1.3}, "400 °C": {"prefactor_THz": 75.0, "log10_of_the_rate_per_second": {"DD-PBE0": -5.2, "HISS": -6.2}, "range_in_decades": 1.0}}, "notes": ["At the saddle, in r²SCAN, HSE06 and relaxed HSE06, the highest filled level lies over the conduction edge or within 0.3 eV of it, so in a larger cell the band may take its electrons."]}], "notes": ["At the start, in r²SCAN, the highest filled level lies over the conduction edge or within 0.3 eV of it, so in a larger cell the band may take its electrons."]}], "note_on_the_runs": "A run of rough relaxations has up to four, with the time of all and the steps of the longest.", "run_times": ["rough r²SCAN relaxations of a search, in our DFT code, 7 runs (179 atoms): 67 to 691 s each on 8 vCPUs (AMD EPYC).", "rough r²SCAN bands, with their saddles and descents, in our DFT code, 27 runs (179 atoms): 147 to 1,712 s each on 8 vCPUs (AMD EPYC).", "r²SCAN saddle search and single point, in our DFT code, 4 runs (179 atoms): 305 to 573 s each on 8 vCPUs (AMD EPYC).", "single points in HSE06, DD-PBE0, HISS, with the search for lower states, in our DFT code, 8 runs (179 atoms): 39 to 145 s each on one H200.", "HSE06 saddle search and single point, in our DFT code, 4 runs (179 atoms): 32 to 37 s each on one H200.", "r²SCAN relaxation and single point, in our DFT code, 5 runs (179 atoms): 313 to 566 s each on 8 vCPUs (AMD EPYC).", "HSE06 relaxation and single point, in our DFT code, 4 runs (179 atoms): 22 to 30 s each on one H200.", "the whole cell's rough r²SCAN force constants, by finite differences, in our DFT code, 6 runs (179 atoms): 175 to 221 s each on one H200."]}